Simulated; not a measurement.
{"material": "F-43m AgI(110) on R-3m KPrO₂(0001)", "family": "junctions of semiconductors and insulators", "design": {"substrate": "KPrO2", "film": "AgI", "fit": 1}, "method": "One abrupt interface between two stoichiometric slabs in vacuum, at 0 K, with the film strained to the substrate. Indices are on the axes of each space group's standard setting. Each crystal was relaxed beforehand in r²SCAN+rVV10 in VASP. The learned potential PET-MAD ranked its faces and endings, and with D3 chose the arrangement, and but for magnetic metals and some other magnets set the film's thinning and inner displacements and each slab's far face, which DFT holds as they are. r²SCAN+rVV10 in our DFT code (PAW, 480 eV, dipole correction) relaxed up to 6 Å on each side of the interface, and the same atoms of each slab alone, for up to three pairs of endings. The values are those of the pair with the highest work of separation less the cost of its two cuts, which is the potential's less what the bare slabs gain in DFT. Band edges are those of the unstrained bulk crystals in HSE06, plus any spin–orbit shift from r²SCAN in VASP, lined up by the atoms' potentials in each slab's middle, and followed to the interface along any field there.", "check_against_measurements": {"summary": "The valence offsets were compared with published measurements on 103 pairs, whatever face was measured, and the conduction offsets on 40, many of them derived from measured gaps. They were 0.91 and 0.93 eV off (root mean square). Half of the valence offsets were within 0.38 eV, but 19 missed by over 1 eV, and the worst by 3.9 eV. Sorted afterwards, those with a face that is said to be made neutral by a partly filled plane, or with a warning of a field, did no better than predicting no change, and those with a gap of over 6 eV were about 1.2 eV off. The work and the dipole are unchecked. About a fifth of the library was added after this comparison: most of its magnets, ordered alloys and semimetals, every crystal of over 24 atoms, and those with Pr, Nd or a noble gas.", "properties": {"valence offset": {"bar": "missed, with a mean error in a change of 0.92 eV, against a bar of 0.35 and 1.76 for predicting no change", "least_change_taken_as_resolved": "0.95 eV"}, "conduction offset": {"bar": "missed, with a mean error in a change of 0.70 eV, against a bar of 0.35 and 1.42 for predicting no change", "least_change_taken_as_resolved": "0.95 eV"}}}, "known_limit": "Our DFT code often warns that a k-mesh, which is shifted off Γ, lacks the crystal's symmetry. For 107 bulk crystals with that warning, the HSE06 gaps were within 0.1 eV of VASP's. Its effect on the slabs is untested.", "warnings": ["The 4f electrons of Pr are held in the core, as for a trivalent atom, by pslibrary's PAW files with an added f projector that was set by agreement with VASP.", "In real KPrO₂, 4f levels can lie inside this gap, which may then be narrower by over 1 eV, with a higher valence edge, and neither code has them.", "Nothing tests how far the two crystals would react in time, or whether this interface could be grown. Other faces, endings or oxygen contents can give very different values."], "caution": "Some of these results are doubtful; see the notes after them.", "substrate": {"formula": "KPrO2", "space_group": "R-3m", "lattice_lengths_A": [3.647, 3.647, 18.618], "face": "(0001)", "cells_in_the_ending": 2, "outer_planes_before_relaxing": "K, O₂ at 1.9 Å", "on_the_relaxed_bare_face": "each element's outermost atom lies at a depth of 0.0 Å for K, 1.5 Å for O and 2.7 Å for Pr", "hse06_gap_eV": 5.02, "r2scan_rvv10_gap_without_spin_orbit_coupling_eV": 4.01, "spin_orbit_coupling_included": true, "bare_ionisation_energy_eV": 2.58, "bare_electron_affinity_eV": -2.44}, "film": {"formula": "AgI", "space_group": "F-43m", "lattice_lengths_A": [6.512, 6.512, 6.512], "face": "(110)", "cells_in_the_ending": 1, "outer_planes_before_relaxing": "AgI, AgI at 2.3 Å", "on_the_relaxed_bare_face": "each element's outermost atom lies at a depth of 0.0 Å for I and 1.4 Å for Ag", "note": "The lattice lengths are the unstrained crystal's, and the bare levels the strained film's.", "hse06_gap_eV": 2.28, "r2scan_rvv10_gap_without_spin_orbit_coupling_eV": 1.75, "spin_orbit_coupling_included": true, "bare_ionisation_energy_eV": 6.16, "bare_electron_affinity_eV": 3.88}, "fit": "4 cells of AgI(110) on 10 of KPrO₂(0001), with [001] along [1-100], in 115.2 Å² and 184 atoms; the film is strained by −1.0% and −3.0% in the plane and +3.0% along its normal", "values": {"valence_offset_eV": -1.34, "conduction_offset_eV": -4.09, "work_of_separation_J_per_m2": 0.43, "shortest_distance_across_A": 3.09, "interface_dipole_eV": 2.23, "alignment": "staggered (type II), with the lower conduction edge in AgI and the higher valence edge in KPrO₂"}, "standard_errors": {}, "definitions": {"valence_offset_eV": "The film's valence edge less the substrate's.", "conduction_offset_eV": "The film's conduction edge less the substrate's.", "work_of_separation_J_per_m2": "The energy to part the interface into two relaxed slabs, with the film still strained.", "shortest_distance_across_A": "The shortest distance between an atom of the substrate and one of the film.", "interface_dipole_eV": "How far joining raises the film's levels against the substrate's, from where a common vacuum level puts them."}, "search": ["the learned potential PET-MAD, with D3's dispersion, relaxed 32 placings, and has a work of separation of 0.68 J/m² for this one", "KPrO₂(0001) is made neutral by a partly filled outer plane, and ends, before relaxing and in 2 cells of its face, in K, O₂ at 1.9 Å", "AgI ends, before relaxing and in one cell of its face, in AgI, AgI at 2.3 Å", "the potential has no spin, and was given La in place of Pr"], "other_endings": [], "bonding": "shortest distance across 3.09 Å (I–O, the film's atom first); contacts within 1.17 times their covalent radii and 0.7 Å of both atoms' shortest: I–K 10.4 per nm² at 3.36–3.97 Å, Ag–K 4.3 per nm² at 3.91–4.04 Å", "structure": {"cell_A": [[-5.471, -3.158, 0.0], [9.118, -15.792, 0.0], [0.0, 0.0, 50.4]], "symbols": "K O O Pr Pr O O K K O O Pr Pr O O K K O O Pr Pr O O K K O O Pr Pr O O K K O O Pr Pr O O K K O O Pr Pr O O K K O O Pr Pr O O K K O O Pr Pr O O K K O O Pr Pr O O K K O O Pr Pr O O K K O O Pr Pr O O K K O O Pr Pr O O K K O O Pr Pr O O K K O O Pr Pr O O K K O O Pr Pr O O K Ag I Ag I Ag I Ag I Ag I Ag I Ag I Ag I Ag I Ag I Ag I Ag I Ag I Ag I Ag I Ag I Ag I Ag I Ag I Ag I Ag I Ag I Ag I Ag I Ag I Ag I Ag I Ag I Ag I Ag I Ag I Ag I", "substrate_atoms": 120, "positions_from_the_learned_potential_A": [[3.47, -12.74, 6.99], [1.88, -13.65, 8.76], [5.36, -13.75, 8.57], [5.47, -11.58, 9.72], [3.63, -14.74, 9.98], [3.69, -12.61, 11.13], [7.23, -12.67, 11.05], [5.47, -13.69, 12.96], [1.82, -13.69, 12.96], [3.65, -14.74, 14.85], [5.47, -11.58, 14.85], [1.82, -15.79, 16.06], [3.65, -12.63, 16.06], [5.47, -13.69, 17.28], [1.82, -13.69, 17.28], [5.47, -11.58, 19.17], [3.65, -14.74, 19.17], [3.61, -12.65, 20.93], [1.88, -15.76, 21.02], [1.82, -13.69, 22.36], [5.47, -13.68, 22.13], [5.42, -11.62, 23.3], [3.74, -14.68, 23.47], [3.81, -12.57, 25.21], [1.65, -9.58, 6.99], [0.06, -10.49, 8.76], [3.54, -10.59, 8.57], [3.65, -8.42, 9.72], [1.81, -11.59, 9.98], [1.86, -9.45, 11.13], [5.41, -9.51, 11.05], [3.65, -10.53, 12.96], [-0.0, -10.53, 12.96], [1.82, -11.58, 14.85], [3.65, -8.42, 14.85], [-0.0, -12.63, 16.06], [1.82, -9.48, 16.06], [3.65, -10.53, 17.28], [-0.0, -10.53, 17.28], [3.65, -8.42, 19.17], [1.82, -11.58, 19.17], [1.79, -9.49, 20.93], [0.06, -12.6, 21.02], [-0.0, -10.53, 22.37], [3.66, -10.52, 22.14], [3.59, -8.45, 23.31], [1.93, -11.52, 23.47], [2.0, -9.38, 25.22], [-0.17, -6.42, 6.99], [-1.77, -7.34, 8.76], [1.71, -7.43, 8.57], [1.82, -5.26, 9.72], [-0.02, -8.43, 9.98], [0.04, -6.29, 11.13], [3.58, -6.35, 11.05], [1.82, -7.37, 12.96], [-1.82, -7.37, 12.96], [-0.0, -8.42, 14.85], [1.82, -5.26, 14.85], [-1.82, -9.48, 16.06], [-0.0, -6.32, 16.06], [1.82, -7.37, 17.28], [-1.82, -7.37, 17.28], [1.82, -5.26, 19.17], [-0.0, -8.42, 19.17], [-0.04, -6.34, 20.93], [-1.77, -9.44, 21.02], [-1.83, -7.37, 22.36], [1.83, -7.36, 22.14], [1.76, -5.29, 23.3], [0.11, -8.36, 23.47], [0.13, -6.21, 25.21], [-2.0, -3.26, 6.99], [-3.59, -4.18, 8.76], [-0.11, -4.27, 8.57], [0.0, -2.1, 9.72], [-1.84, -5.27, 9.98], [-1.78, -3.13, 11.13], [1.76, -3.19, 11.05], [-0.0, -4.21, 12.96], [-3.65, -4.21, 12.96], [-1.82, -5.26, 14.85], [-0.0, -2.11, 14.85], [-3.65, -6.32, 16.06], [-1.82, -3.16, 16.06], [-0.0, -4.21, 17.28], [-3.65, -4.21, 17.28], [-0.0, -2.11, 19.17], [-1.82, -5.26, 19.17], [-1.87, -3.18, 20.92], [-3.59, -6.28, 21.02], [-3.66, -4.22, 22.36], [0.01, -4.21, 22.13], [-0.08, -2.14, 23.29], [-1.73, -5.21, 23.47], [-1.72, -3.06, 25.17], [5.3, -15.89, 6.99], [3.7, -16.81, 8.76], [7.18, -16.91, 8.57], [7.29, -14.74, 9.72], [5.46, -17.9, 9.98], [5.51, -15.77, 11.13], [-0.06, -0.04, 11.05], [7.29, -16.84, 12.96], [3.65, -16.84, 12.96], [5.47, -17.9, 14.85], [7.29, -14.74, 14.85], [3.65, -18.95, 16.06], [5.47, -15.79, 16.06], [7.29, -16.84, 17.28], [3.65, -16.84, 17.28], [7.29, -14.74, 19.17], [5.47, -17.9, 19.17], [5.42, -15.82, 20.93], [3.7, -18.91, 21.01], [3.63, -16.85, 22.37], [7.3, -16.84, 22.12], [7.23, -14.79, 23.29], [5.56, -17.84, 23.48], [5.6, -15.75, 25.18], [-1.99, -3.71, 41.94], [6.56, -17.19, 43.41], [7.68, -16.53, 40.97], [-4.24, -4.98, 40.76], [-2.86, -4.17, 38.45], [6.55, -17.16, 38.44], [7.85, -16.41, 36.07], [-4.17, -4.92, 36.07], [-2.86, -4.17, 33.7], [6.55, -17.16, 33.7], [7.85, -16.41, 31.33], [-4.17, -4.92, 31.33], [-2.99, -4.27, 28.91], [6.56, -17.21, 28.84], [9.02, -15.8, 28.13], [-4.2, -5.13, 26.51], [0.29, -7.65, 41.94], [-0.28, -5.35, 43.41], [0.84, -4.69, 40.97], [-1.96, -8.93, 40.76], [-0.58, -8.12, 38.45], [-0.29, -5.32, 38.44], [1.01, -4.56, 36.07], [-1.89, -8.87, 36.07], [-0.58, -8.12, 33.7], [-0.29, -5.32, 33.7], [1.01, -4.56, 31.33], [-1.89, -8.87, 31.33], [-0.69, -8.27, 28.9], [-0.34, -5.4, 28.9], [2.17, -4.02, 28.39], [-1.97, -9.01, 26.49], [2.57, -11.6, 41.94], [2.0, -9.29, 43.41], [3.12, -8.64, 40.97], [0.32, -12.88, 40.76], [1.7, -12.07, 38.45], [1.99, -9.27, 38.44], [3.29, -8.51, 36.07], [0.39, -12.82, 36.07], [1.7, -12.07, 33.7], [1.99, -9.27, 33.7], [3.29, -8.51, 31.33], [0.39, -12.82, 31.33], [1.57, -12.19, 28.9], [1.96, -9.34, 28.91], [4.43, -7.93, 28.3], [0.3, -12.94, 26.5], [4.85, -15.55, 41.94], [4.28, -13.24, 43.41], [5.4, -12.58, 40.97], [2.6, -16.83, 40.76], [3.98, -16.01, 38.45], [4.27, -13.21, 38.44], [5.57, -12.46, 36.07], [2.67, -16.77, 36.07], [3.98, -16.01, 33.7], [4.27, -13.21, 33.7], [5.57, -12.46, 31.33], [2.67, -16.77, 31.33], [3.89, -16.19, 28.91], [4.22, -13.3, 28.9], [6.69, -11.84, 28.42], [2.53, -16.8, 26.52]], "relaxed_positions_A": [[3.47, -12.74, 6.99], [1.88, -13.65, 8.76], [5.36, -13.75, 8.57], [5.47, -11.58, 9.72], [3.63, -14.74, 9.98], [3.69, -12.61, 11.13], [7.23, -12.67, 11.05], [5.47, -13.69, 12.96], [1.82, -13.69, 12.96], [3.65, -14.74, 14.85], [5.47, -11.58, 14.85], [1.82, -15.79, 16.06], [3.65, -12.63, 16.06], [5.47, -13.69, 17.28], [1.82, -13.69, 17.28], [5.47, -11.58, 19.17], [3.65, -14.74, 19.17], [3.62, -12.65, 21.03], [1.89, -15.76, 21.1], [1.83, -13.68, 22.39], [5.48, -13.67, 22.19], [5.42, -11.61, 23.43], [3.76, -14.68, 23.54], [3.78, -12.61, 25.18], [1.65, -9.58, 6.99], [0.06, -10.49, 8.76], [3.54, -10.59, 8.57], [3.65, -8.42, 9.72], [1.81, -11.59, 9.98], [1.86, -9.45, 11.13], [5.41, -9.51, 11.05], [3.65, -10.53, 12.96], [0.0, -10.53, 12.96], [1.82, -11.58, 14.85], [3.65, -8.42, 14.85], [0.0, -12.63, 16.06], [1.82, -9.48, 16.06], [3.65, -10.53, 17.28], [0.0, -10.53, 17.28], [3.65, -8.42, 19.17], [1.82, -11.58, 19.17], [1.8, -9.49, 21.02], [0.07, -12.6, 21.1], [0.0, -10.53, 22.39], [3.66, -10.51, 22.19], [3.59, -8.45, 23.42], [1.94, -11.52, 23.54], [1.95, -9.4, 25.18], [-0.17, -6.42, 6.99], [-1.77, -7.34, 8.76], [1.71, -7.43, 8.57], [1.82, -5.26, 9.72], [-0.02, -8.43, 9.98], [0.04, -6.29, 11.13], [3.58, -6.35, 11.05], [1.82, -7.37, 12.96], [-1.82, -7.37, 12.96], [0.0, -8.42, 14.85], [1.82, -5.26, 14.85], [-1.82, -9.48, 16.06], [0.0, -6.32, 16.06], [1.82, -7.37, 17.28], [-1.82, -7.37, 17.28], [1.82, -5.26, 19.17], [0.0, -8.42, 19.17], [-0.03, -6.33, 21.03], [-1.76, -9.44, 21.1], [-1.82, -7.37, 22.39], [1.85, -7.36, 22.19], [1.77, -5.29, 23.43], [0.11, -8.36, 23.54], [0.08, -6.21, 25.18], [-2.0, -3.26, 6.99], [-3.59, -4.18, 8.76], [-0.11, -4.27, 8.57], [0.0, -2.1, 9.72], [-1.84, -5.27, 9.98], [-1.78, -3.13, 11.13], [1.76, -3.19, 11.05], [0.0, -4.21, 12.96], [-3.65, -4.21, 12.96], [-1.82, -5.26, 14.85], [0.0, -2.11, 14.85], [-3.65, -6.32, 16.06], [-1.82, -3.16, 16.06], [0.0, -4.21, 17.28], [-3.65, -4.21, 17.28], [0.0, -2.11, 19.17], [-1.82, -5.26, 19.17], [-1.84, -3.17, 21.02], [-3.59, -6.28, 21.1], [-3.64, -4.21, 22.38], [0.02, -4.21, 22.19], [-0.05, -2.13, 23.43], [-1.72, -5.19, 23.54], [-1.75, -3.07, 25.15], [5.3, -15.89, 6.99], [3.7, -16.81, 8.76], [7.18, -16.91, 8.57], [7.29, -14.74, 9.72], [5.46, -17.9, 9.98], [5.51, -15.77, 11.13], [-0.06, -0.04, 11.05], [7.29, -16.84, 12.96], [3.65, -16.84, 12.96], [5.47, -17.9, 14.85], [7.29, -14.74, 14.85], [3.65, -18.95, 16.06], [5.47, -15.79, 16.06], [7.29, -16.84, 17.28], [3.65, -16.84, 17.28], [7.29, -14.74, 19.17], [5.47, -17.9, 19.17], [5.45, -15.8, 21.02], [3.71, -18.92, 21.09], [3.65, -16.84, 22.38], [7.31, -16.83, 22.18], [7.24, -14.77, 23.43], [5.58, -17.84, 23.53], [5.58, -15.78, 25.15], [-1.97, -3.75, 41.8], [6.59, -17.23, 43.28], [7.7, -16.57, 40.83], [-4.21, -5.03, 40.62], [-2.84, -4.21, 38.31], [6.57, -17.2, 38.31], [7.88, -16.45, 35.94], [-4.14, -4.97, 35.94], [-2.84, -4.21, 33.57], [6.57, -17.2, 33.57], [7.88, -16.45, 31.2], [-4.14, -4.97, 31.2], [-3.09, -4.35, 28.64], [6.52, -17.24, 28.81], [8.9, -15.86, 27.74], [-4.24, -5.12, 26.24], [0.31, -7.7, 41.8], [-0.25, -5.39, 43.28], [0.86, -4.73, 40.83], [-1.94, -8.97, 40.62], [-0.56, -8.16, 38.31], [-0.27, -5.36, 38.31], [1.04, -4.61, 35.94], [-1.86, -8.91, 35.94], [-0.56, -8.16, 33.57], [-0.27, -5.36, 33.57], [1.04, -4.61, 31.2], [-1.86, -8.91, 31.2], [-0.77, -8.31, 28.64], [-0.35, -5.42, 28.86], [2.08, -4.06, 27.95], [-1.99, -9.01, 26.23], [2.59, -11.64, 41.8], [2.03, -9.34, 43.28], [3.14, -8.68, 40.83], [0.34, -12.92, 40.62], [1.72, -12.11, 38.31], [2.01, -9.31, 38.31], [3.32, -8.56, 35.94], [0.42, -12.86, 35.94], [1.72, -12.11, 33.57], [2.01, -9.31, 33.57], [3.32, -8.56, 31.2], [0.42, -12.86, 31.2], [1.5, -12.22, 28.64], [1.95, -9.35, 28.87], [4.35, -7.97, 27.9], [0.28, -12.94, 26.24], [4.87, -15.59, 41.8], [4.31, -13.29, 43.28], [5.42, -12.63, 40.83], [2.62, -16.87, 40.62], [4.0, -16.06, 38.31], [4.29, -13.26, 38.31], [5.6, -12.5, 35.94], [2.69, -16.81, 35.94], [4.0, -16.06, 33.57], [4.29, -13.26, 33.57], [5.6, -12.5, 31.2], [2.69, -16.81, 31.2], [3.77, -16.22, 28.64], [4.21, -13.31, 28.87], [6.6, -11.89, 27.96], [2.52, -16.83, 26.24]], "largest_force_eV_per_A": 0.077}, "notes_on_the_results": {"warnings": ["Alone, the slab of KPrO₂ has states deep in its gap, as a face that isn't fully reconstructed does. Its bare levels, the dipole and the work may therefore be far from a real surface's, and so may the line-up where the crystals hardly bond.", "The joined cell has rearranged, moving an atom of Ag in AgI by 1.9 Å, and another search could end elsewhere.", "Alone, the slab of AgI has rearranged, moving an atom of Ag by 1.7 Å, much as in the joined cell. Its bare levels are that slab's, and the work is measured against it."]}, "run_times": ["structure search with the learned potential PET-MAD and D3 (184 atoms): 202 s on 16 vCPUs (Intel Xeon).", "r²SCAN+rVV10 potentials and edges of a bulk crystal in our DFT code, 2 runs (2 to 4 atoms): 6 to 7 s each on 16 vCPUs (AMD EPYC).", "HSE06 band edges of a bulk crystal in our DFT code (4 atoms): 38 s on 16 vCPUs (AMD EPYC).", "HSE06 band edges of a bulk crystal in our DFT code (2 atoms): 8 s on 16 vCPUs (AMD EPYC).", "r²SCAN+rVV10 relaxation of a slab in our DFT code, 4 runs (64 to 184 atoms): 305 to 6,776 s each on 16 vCPUs (Intel Xeon).", "r²SCAN+rVV10 single point of a slab in our DFT code, 3 runs (64 to 184 atoms): 185 to 1,504 s each on 16 vCPUs (Intel Xeon)."]}